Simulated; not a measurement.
{"formula": "ZrRhAu2", "space_group": "P4/nmm", "property": "Bader charges", "method": {"name": "r²SCAN, with Bader's analysis of the density", "program": "our DFT code", "known_error": "In our tests on over 100 crystals, our DFT code's and VASP's mean charges of an element differed by 0.01 e in the median, and by about 0.3 e at most, in perchlorates, where our DFT code's match a calculation with all the electrons."}, "notes": ["Sites are numbered by element in the order of the structure's list, and are given only where an element's atoms differ by 0.05 e or more.", "A Bader charge is not an oxidation state: in a salt it's usually smaller, and in an alloy it also counts how the atoms share the space.", "Our own script averages the atoms' charges, and gives any maximum of the density on a bond between two like atoms of a non-metal or metalloid to those atoms.", "Electrons between the atoms, as in an electride, count as an atom's unless the density has a maximum there.", "The values leave out spin–orbit coupling."], "values": {"mean_charges_e": {"Zr": 1.79, "Rh": -0.66, "Au": -0.57}, "charges_of_unlike_sites_e": {"Au1": -0.52, "Au2": -0.62}, "mean_basin_volumes_Å3": {"Zr": 12.7, "Rh": 17.1, "Au": 19.6}}, "structure": {"origin_choice": 2, "cell": {"a": 4.173, "c": 7.941}, "sites": [["Zr", "2c", 0.25, 0.25, 0.2224], ["Rh", "2a", 0.75, 0.25, 0], ["Au", "2b", 0.75, 0.25, 0.5], ["Au", "2c", 0.25, 0.25, 0.7586]], "relaxed_in": "r²SCAN", "starting_structure": "a guess, made by putting other elements into another crystal's structure, and relaxing or resizing it with learned potentials"}, "ground_state": {"method": "r²SCAN", "program": "our DFT code", "energy_above_hull_meV_per_atom": 2, "magnetic_order": "none"}, "run_times": {"this_property": ["Our DFT code, r²SCAN single point with Bader charges (8 atoms, 648 k-points): 23 s on 4 vCPUs (AMD EPYC)."]}}